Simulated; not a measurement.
{"formula": "Fr2K(CO3)2", "space_group": "C2/m", "property": "a calculation that gave no result", "of": {"calculation": "magnetocrystalline anisotropy", "settings": {"functional": "r2SCAN", "self-consistent": false}}, "method": {"name": "magnetocrystalline anisotropy, for the crystal as relaxed in r²SCAN", "program": "dft"}, "notes": ["The remaining notes are on the crystal's structure and ground state.", "Nearly all the compounds of Fr from which the hull is built are copies of like elements' compounds, so a missing competing phase is likelier than usual.", "Without a U, r²SCAN can turn an insulating oxide or halide with moments into a metal.", "r²SCAN can give a metal moments that are too large, or that the real one lacks, and can choose the wrong order."], "caution": "The crystal's structure or ground state is in some doubt; see the notes after the results.", "structure": {"cell": {"a": 10.762, "b": 6.195, "c": 7.171, "beta": 120.01}, "sites": [["Fr", "4i", 0.2223, 0, 0.6696], ["K", "2a", 0, 0, 0], ["C", "4i", 0.412, 0, 0.2324], ["O", "4i", 0.2909, 0, 0.2261], ["O", "8j", 0.0283, 0.3209, 0.7671]], "relaxed_in": "r²SCAN", "starting_structure": "a guess, made by putting other elements into another crystal's structure, with its cell estimated from like compounds, by learned potentials and a fit to DFT's volumes"}, "ground_state": {"method": "r²SCAN", "program": "dft", "energy_above_hull_meV_per_atom": 11, "magnetic_order": "ferromagnetic", "kind_of_order_is_decided_in_this_method": false}, "notes_on_the_results": {"notes": ["The anisotropy is not settled, since the spins' response to spin–orbit coupling could not be solved.", "The remaining notes are on the crystal's structure and ground state.", "The crystal's structure is within 0.1 Å of space group R-3m.", "The magnetic order is undecided, since a rougher run with opposed spins, which are slight within the atomic spheres, ended near or below parallel spins and wasn't followed up.", "The ground state's Fermi level lies less than 0.1 eV above a gap of about 0.6 eV, with 1 electron between them for every 11 atoms, and about 0.1 eV below a gap of about 4.5 eV, with 1 hole between them for every 11 atoms."]}, "run_times": {"this_calculation": ["r²SCAN single point with force-theorem magnetic anisotropy, stopped by an error (11 atoms, 180 k-points, spin-polarised): 72 s on 16 vCPUs (Intel Xeon)."]}}